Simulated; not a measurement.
{"series": "Pairs of an interstitial O with a defect between the sites in silicon, at the charge +1", "what_changes": "the partner", "about": "These values are gathered from the members' own records, and the series may have further members that aren't given here. A pair of members is compared in the methods that have both. The methods disagree on it if two put it in opposite orders, each by more than any stated margin, and it's otherwise too close to tell if one is within that margin. Signs are counted likewise. A percentage is null where the mean size is within the margin. Agreement between methods doesn't show that they're right.", "quantities": [{"quantity": "the relaxation volume with the Fermi level tied to the conduction band's edge, in Å³", "methods_and_checks": ["Plane-wave PAW DFT, from supercells' stresses, with each method on its own lattice. Against measurements, and as a share of their mean size, HSE06 missed the volumes of 12 dopants in Si, Ge, GaAs and diamond by 20% on average, the pressure shifts of 16 levels in Si, Ge, GaAs and InP by 19%, and the traceless dipoles of 6 defects in Si and diamond by 26%, with every clear sign right. Most of those levels' shifts are largely the band's own. No other host was checked, and so no oxide or nitride."], "members": [{"member": "an interstitial C", "HSE06": 13.8, "DD-r²SCAN": 13.8, "r²SCAN": 13.8}, {"member": "an interstitial F", "HSE06": 18.8, "DD-r²SCAN": 18.5, "r²SCAN": 18.5}, {"member": "an interstitial H", "HSE06": 14.1, "DD-r²SCAN": 14.1, "r²SCAN": 14.2}, {"member": "an interstitial Li", "HSE06": 14.7, "DD-r²SCAN": 14.8, "r²SCAN": 14.9}, {"member": "an interstitial N", "HSE06": 10.5, "DD-r²SCAN": 10.4, "r²SCAN": 10.5}], "agreement": {"margin": 0.7, "all methods": {"on_each_member's_sign": {"agree": 5, "disagree": 0}, "on_each_pair's_order": {"agree": 8, "disagree": 0, "too_close_to_tell": 2}}, "DD-r²SCAN against HSE06": {"on_each_member's_sign": {"agree": 5, "disagree": 0}, "on_each_pair's_order": {"agree": 8, "disagree": 0, "too_close_to_tell": 2}, "mean_difference": -0.06, "mean_absolute_difference_as_percent_of_the_mean_size": 0.7, "mean_absolute_difference_in_changes_between_members_as_percent_of_their_mean_size": 5.1}, "r²SCAN against HSE06": {"on_each_member's_sign": {"agree": 5, "disagree": 0}, "on_each_pair's_order": {"agree": 8, "disagree": 0, "too_close_to_tell": 2}, "mean_difference": 0.0, "mean_absolute_difference_as_percent_of_the_mean_size": 0.8, "mean_absolute_difference_in_changes_between_members_as_percent_of_their_mean_size": 6.3}}}]}